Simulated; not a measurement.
{"material": "Pm-3m HfRu(110) on Pm-3m KZnF₃(110)", "family": "metals on semiconductors and insulators", "design": {"substrate": "KZnF3", "film": "HfRu", "fit": 1}, "method": "One abrupt interface between two stoichiometric slabs in vacuum, at 0 K, with the film strained to the substrate. Each crystal was relaxed beforehand in r²SCAN+rVV10 in VASP. The learned potential PET-MAD ranked its faces and endings, and with D3 chose the arrangement, and but for a ferromagnet set the film's thinning and inner displacements and each slab's far face, which DFT holds as they are. r²SCAN+rVV10 in our DFT code (PAW, 480 eV, dipole correction) relaxed up to 6 Å on each side of the interface, and the same atoms of each slab alone, for up to three pairs of endings. The values are those of the pair with the highest work of separation less what its two cuts cost in the potential. Band edges are those of the unstrained bulk crystals in HSE06, plus any spin–orbit shift from r²SCAN in VASP, lined up by the atoms' potentials in each slab's middle, and followed to the interface along any field there.", "check_against_measurements": {"summary": "The barriers were compared with published measurements on 249 pairs, whatever face was measured and with a pair's two barriers related by its measured gap, and were 0.45 eV off for electrons and 0.53 for holes (root mean square), with the largest misses on wide gaps. Their differences between two substrates under one metal beat predicting none, though for electrons only narrowly without the gaps of over 5 eV, but those between two metals on one substrate didn't: they were 0.44 eV off against 0.38, though 70% of those measured at 0.2 eV or more had the right sign. The works were compared with those of 62 pairs, mostly from liquid drops on ceramics or glass and then raised by 28% (the median by which the solid metals' calculated surface energies exceed their liquids' measured surface tensions), and were 0.76 J/m² too high on average, most of all on nitrides, SiC and diamond, and their differences were worse than predicting none (1.04 against 0.54 J/m²). The dipole is unchecked. Where two metals' barriers were calculated to differ by 0.65 eV or more, the measured difference was typically a third of that, so a ranking of metals is the calculation's, and may not hold in real contacts. The 25 electron barriers that were calculated at 0.6 eV or less, with 1.5 eV or more for holes, were 0.5 eV too low on average. About a fifth of the library was added after this comparison: most of its magnets, ordered alloys and semimetals, every crystal of over 24 atoms, and those with Pr, Nd or a noble gas. Eleven electron barriers with those metals, seven of them Cr's, were then 0.77 eV off, or 0.43 without Cr on BN, which was 2.2 eV too low. Three more were stopped unfinished.", "properties": {"electron barrier": {"bar": "missed, with an error in a change of substrate of 0.63 eV, against a bar of 0.40 and 1.31 for predicting no change", "least_change_taken_as_resolved": "0.65 eV"}, "hole barrier": {"bar": "missed, with an error in a change of substrate of 0.80 eV, against a bar of 0.40 and 1.71 for predicting no change", "least_change_taken_as_resolved": "0.8 eV"}}, "failed": {"a barrier's change between two metals on one substrate": "an error of 0.44 eV, against a bar of 0.40 and 0.38 for predicting no change", "work of separation": "an error in a change of 1.04 J/m², against a bar of 0.45 and 0.54 for predicting no change"}}, "warnings": ["Nothing tests whether the two crystals would react, or whether this interface could be grown. Other faces, endings or oxygen contents can give very different values."], "caution": "Some of these results are doubtful; see the notes after them.", "substrate": {"formula": "KZnF3", "space_group": "Pm-3m", "lattice_lengths_A": [4.034, 4.034, 4.034], "face": "(110)", "cells_in_the_ending": 1, "outer_planes_before_relaxing": "F, KZnF at 1.4 Å, F₂ at 2.9 Å", "hse06_gap_eV": 6.38, "spin_orbit_coupling_included": true, "bare_ionisation_energy_eV": 9.13, "bare_electron_affinity_eV": 2.76}, "film": {"formula": "HfRu", "space_group": "Pm-3m", "lattice_lengths_A": [3.219, 3.219, 3.219], "face": "(110)", "cells_in_the_ending": 1, "outer_planes_before_relaxing": "HfRu, HfRu at 2.3 Å", "bare_work_function_eV": 4.4}, "fit": "3 cells of HfRu(110) on 2 of KZnF₃(110), with [1-11] along [1-10], in 46.0 Å² and 106 atoms; the film is strained by +2.3% and +2.3% in the plane and −1.7% along its normal", "values": {"electron_barrier_eV": 2.8, "hole_barrier_eV": 3.58, "work_of_separation_J_per_m2": 1.86, "shortest_distance_across_A": 1.99, "interface_dipole_eV": -1.15}, "standard_errors": {}, "definitions": {"electron_barrier_eV": "The substrate's conduction edge less the Fermi level.", "hole_barrier_eV": "The Fermi level less the substrate's valence edge.", "work_of_separation_J_per_m2": "The energy to part the interface into two relaxed slabs, with the film still strained.", "shortest_distance_across_A": "The shortest distance between an atom of the substrate and one of the film.", "interface_dipole_eV": "How far joining raises the film's levels against the substrate's, from where a common vacuum level puts them."}, "search": ["the learned potential PET-MAD, with D3's dispersion, relaxed 32 placings, and has a work of separation of 1.95 J/m² for this one", "KZnF₃ ends, before relaxing and in one cell of its face, in F, KZnF at 1.4 Å, F₂ at 2.9 Å", "HfRu ends, before relaxing and in one cell of its face, in HfRu, HfRu at 2.3 Å"], "other_endings": [], "bonding": "shortest distance across 1.99 Å (Hf–F, the film's atom first); contacts within 1.17 times their covalent radii and 0.7 Å of both atoms' shortest: Hf–F 8.7 per nm² at 1.99–2.32 Å, Ru–F 2.2 per nm² at 2.24 Å, Ru–Zn 4.3 per nm² at 2.56–2.58 Å", "structure": {"cell_A": [[0.0, 5.706, 0.0], [-8.069, 0.0, 0.0], [0.0, 0.0, 46.08]], "symbols": "F K Zn F F F K Zn F F F K Zn F F F K Zn F F F K Zn F F F K Zn F F F K Zn F F F K Zn F F F K Zn F F F K Zn F F F K Zn F F F K Zn F F F K Zn F F F K Zn F F Hf Ru Hf Ru Hf Ru Hf Ru Hf Ru Hf Ru Hf Ru Hf Ru Hf Ru Hf Ru Hf Ru Hf Ru Hf Ru Hf Ru Hf Ru Hf Ru Hf Ru Hf Ru", "substrate_atoms": 70, "positions_from_the_learned_potential_A": [[-2.02, 4.29, 6.84], [-4.04, 5.52, 7.92], [-2.02, 2.87, 8.06], [-4.04, 2.56, 8.0], [-2.02, 1.28, 9.25], [-2.02, 4.13, 9.6], [-4.03, 2.81, 10.88], [-2.02, 5.7, 10.84], [-4.03, 0.02, 10.85], [-2.02, 4.28, 12.28], [-2.02, 1.43, 12.28], [-4.03, 0.0, 13.71], [-2.02, 2.85, 13.71], [-4.03, 2.85, 13.71], [-2.02, 1.43, 15.13], [-2.02, 4.28, 15.13], [-4.03, 2.85, 16.56], [-2.02, 0.0, 16.56], [-4.03, 0.0, 16.56], [-2.02, 4.28, 17.99], [-2.02, 1.43, 17.99], [-4.03, 0.0, 19.41], [-2.02, 2.85, 19.41], [-4.03, 2.85, 19.41], [-2.02, 1.43, 20.84], [-2.02, 4.28, 20.84], [-4.05, 2.86, 22.17], [-2.0, 5.69, 22.28], [-3.99, 5.65, 22.2], [-1.92, 4.49, 23.92], [-1.98, 1.65, 23.9], [-4.03, 0.28, 24.68], [-2.34, 2.88, 25.51], [-4.13, 3.17, 24.73], [-1.24, 5.2, 26.7], [-6.05, 4.29, 6.84], [-0.0, 5.52, 7.92], [-6.05, 2.87, 8.06], [-0.0, 2.56, 8.0], [-6.05, 1.28, 9.25], [-6.05, 4.13, 9.6], [-0.0, 2.81, 10.88], [-6.05, 5.7, 10.84], [-8.07, 0.02, 10.85], [-6.05, 4.28, 12.28], [-6.05, 1.43, 12.28], [0.0, 0.0, 13.71], [-6.05, 2.85, 13.71], [0.0, 2.85, 13.71], [-6.05, 1.43, 15.13], [-6.05, 4.28, 15.13], [0.0, 2.85, 16.56], [-6.05, 0.0, 16.56], [0.0, 0.0, 16.56], [-6.05, 4.28, 17.99], [-6.05, 1.43, 17.99], [0.0, 0.0, 19.41], [-6.05, 2.85, 19.41], [0.0, 2.85, 19.41], [-6.05, 1.43, 20.84], [-6.05, 4.28, 20.84], [-8.05, 2.91, 22.32], [-6.06, 0.0, 22.23], [-0.04, 0.01, 22.21], [-6.21, 4.45, 23.94], [-6.05, 1.51, 23.42], [-7.96, 0.44, 24.79], [-5.76, 3.66, 25.73], [-0.02, 3.12, 25.67], [-5.87, 1.42, 25.92], [-1.58, 1.52, 39.24], [-4.27, 0.56, 39.05], [-2.93, 5.32, 37.02], [-2.93, 2.47, 36.98], [-1.59, 1.51, 34.72], [-4.28, 0.56, 34.72], [-2.93, 5.32, 32.48], [-2.93, 2.47, 32.51], [-1.56, 1.55, 30.19], [-4.26, 0.55, 30.28], [-2.94, 5.27, 28.0], [-2.9, 2.38, 28.1], [-4.27, 3.42, 39.24], [-6.96, 2.46, 39.05], [-5.62, 1.51, 37.02], [-5.62, 4.37, 36.98], [-4.28, 3.42, 34.72], [-6.96, 2.47, 34.72], [-5.62, 1.51, 32.47], [-5.62, 4.36, 32.51], [-4.28, 3.39, 30.21], [-6.95, 2.49, 30.24], [-5.58, 1.49, 27.88], [-5.56, 4.4, 28.15], [-6.96, 5.32, 39.24], [-1.58, 4.36, 39.05], [-0.24, 3.42, 37.02], [-0.24, 0.56, 36.98], [-6.96, 5.32, 34.72], [-1.59, 4.37, 34.72], [-0.23, 3.41, 32.47], [-0.24, 0.56, 32.51], [-6.97, 5.31, 30.2], [-1.6, 4.37, 30.2], [-0.21, 3.36, 27.71], [-0.15, 0.71, 28.21]], "relaxed_positions_A": [[-2.02, 4.29, 6.84], [-4.04, 5.52, 7.92], [-2.02, 2.87, 8.06], [-4.04, 2.56, 8.0], [-2.02, 1.28, 9.25], [-2.02, 4.13, 9.6], [-4.03, 2.81, 10.88], [-2.02, 5.7, 10.84], [-4.03, 0.02, 10.85], [-2.02, 4.28, 12.28], [-2.02, 1.43, 12.28], [-4.03, 0.0, 13.71], [-2.02, 2.85, 13.71], [-4.03, 2.85, 13.71], [-2.02, 1.43, 15.13], [-2.02, 4.28, 15.13], [-4.03, 2.85, 16.56], [-2.02, 0.0, 16.56], [-4.03, 0.0, 16.56], [-2.02, 4.28, 17.99], [-2.02, 1.43, 17.99], [-4.03, 0.0, 19.41], [-2.02, 2.85, 19.41], [-4.03, 2.85, 19.41], [-2.02, 1.43, 20.84], [-2.02, 4.28, 20.84], [-4.06, 2.87, 22.22], [-2.0, 5.71, 22.25], [-4.01, 5.68, 22.16], [-1.9, 4.54, 23.81], [-2.01, 1.66, 23.96], [-4.05, 0.19, 24.65], [-2.41, 2.68, 25.67], [-4.09, 3.22, 24.8], [-1.23, 5.12, 26.77], [-6.05, 4.29, 6.84], [-0.0, 5.52, 7.92], [-6.05, 2.87, 8.06], [-0.0, 2.56, 8.0], [-6.05, 1.28, 9.25], [-6.05, 4.13, 9.6], [-0.0, 2.81, 10.88], [-6.05, 5.7, 10.84], [-8.07, 0.02, 10.85], [-6.05, 4.28, 12.28], [-6.05, 1.43, 12.28], [0.0, 0.0, 13.71], [-6.05, 2.85, 13.71], [0.0, 2.85, 13.71], [-6.05, 1.43, 15.13], [-6.05, 4.28, 15.13], [0.0, 2.85, 16.56], [-6.05, 0.0, 16.56], [0.0, 0.0, 16.56], [-6.05, 4.28, 17.99], [-6.05, 1.43, 17.99], [0.0, 0.0, 19.41], [-6.05, 2.85, 19.41], [0.0, 2.85, 19.41], [-6.05, 1.43, 20.84], [-6.05, 4.28, 20.84], [-8.07, 2.94, 22.37], [-6.07, 0.02, 22.23], [-0.02, 0.06, 22.18], [-6.23, 4.43, 23.94], [-6.05, 1.51, 23.45], [-7.99, 0.4, 24.8], [-5.81, 3.59, 25.75], [-0.05, 3.06, 25.74], [-5.84, 1.38, 25.96], [-1.55, 1.45, 39.26], [-4.24, 0.5, 39.07], [-2.89, 5.25, 37.04], [-2.9, 2.4, 37.0], [-1.55, 1.45, 34.74], [-4.24, 0.5, 34.74], [-2.9, 5.25, 32.5], [-2.9, 2.4, 32.55], [-1.53, 1.47, 30.27], [-4.24, 0.48, 30.33], [-2.93, 5.2, 28.07], [-2.87, 2.31, 28.18], [-4.24, 3.35, 39.26], [-6.93, 2.4, 39.07], [-5.58, 1.45, 37.04], [-5.59, 4.3, 37.0], [-4.24, 3.35, 34.74], [-6.93, 2.4, 34.74], [-5.59, 1.44, 32.5], [-5.59, 4.3, 32.55], [-4.26, 3.32, 30.27], [-6.93, 2.42, 30.31], [-5.55, 1.43, 27.93], [-5.54, 4.31, 28.19], [-6.93, 5.26, 39.26], [-1.55, 4.3, 39.07], [-0.2, 3.35, 37.04], [-0.21, 0.5, 37.0], [-6.93, 5.25, 34.74], [-1.55, 4.3, 34.74], [-0.2, 3.35, 32.5], [-0.21, 0.5, 32.54], [-6.94, 5.25, 30.24], [-1.57, 4.3, 30.29], [-0.19, 3.31, 27.79], [-0.13, 0.66, 28.26]], "largest_force_eV_per_A": 0.057}, "notes_on_the_results": {"known_limit": "An outer plane is only partly filled on KZnF₃(110) (which keeps F of a plane of F₂). Such a face's bare levels may be far from a real surface's, and so may the line-up where the crystals hardly bond. The crystals have begun to react or mix, which the values include, where atoms have lost at least half of their shortest bonds to their own crystal and are bonded to the other: 1 F of KZnF₃ (from Zn to Hf). Against measurements of liquid metals on crystals with a gap, this method's works of separation did worse than predicting no change. They are those of ideal, clean faces, and can be many times the measured ones, above all on diamond, SiC and nitrides.", "warnings": ["The interface has rearranged, moving an atom of F in KZnF₃ by 2.9 Å. The work includes that, and another search could end elsewhere."]}, "run_times": ["structure search with the learned potential PET-MAD and D3 (106 atoms): 208 s on 16 vCPUs (AMD EPYC).", "r²SCAN+rVV10 potentials and edges of a bulk crystal in our DFT code (5 atoms): 6 s on 16 vCPUs (AMD EPYC).", "HSE06 band edges of a bulk crystal in our DFT code (5 atoms): 7 s on 16 vCPUs (AMD EPYC).", "r²SCAN+rVV10 relaxation of a slab in our DFT code, 3 runs (36 to 106 atoms): 75 to 883 s each on 16 vCPUs (Intel Xeon).", "r²SCAN+rVV10 single point of a slab in our DFT code, 3 runs (36 to 106 atoms): 46 to 269 s each on 16 vCPUs (AMD EPYC, Intel Xeon)."]}